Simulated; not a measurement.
{"formula": "NiPSe", "space_group": "Pmn2_1", "property": "orbital make-up of the electronic states", "method": {"name": "r²SCAN, with Löwdin's projections of the states", "program": "our DFT code", "known_error": "In our tests on 61 crystals, our DFT code and VASP agreed within 0.05 eV on a centre and 1 point on a share nine times in ten, but another choice of orbitals often changes a share by 10 to 60% of itself, and typically moves a centre by 0.1 eV, or by 0.3 for an early metal's d and 0.7 for a metal's p."}, "notes": ["Our DFT code projects the states on free atoms' orbitals, made orthogonal by Löwdin's method, and our own script averages over energy, so counts and shares are approximate.", "A shell's centre is the mean energy of the middle 80% of its filled states, over all its element's atoms, and its marks are the means around their 10% and 90% points. Its count includes its share of the bonds, so a formally empty shell has one too.", "Energies are from the Fermi level, and states are counted down to −12 eV, or −17 for P 3p and Se 4p. A shell may have gaps between its marks, so its centre is a mean and needn't be a level. Weight in a distant band can pull a mark far out, and the centre too.", "Densities of states are of both spins, and are converged to about 5%, except beside narrow peaks and in dips. Those at the Fermi level are averaged over about 0.1 eV, so beside a steep edge they take in its tail.", "The rest of the states lies in shells that aren't named, such as most elements' outer s, or in no orbital, as between the atoms. Most metals' empty p shells aren't projected on, so their neighbours' counts and shares take in part of that weight.", "These states are calculated without spin–orbit coupling, which would split Se 4p."], "structure": {"cell": {"a": 3.566, "b": 4.718, "c": 5.652}, "sites": [["P", "2a", 0, 0.0434, 0], ["Ni", "2a", 0, 0.2212, 0.3736], ["Se", "2a", 0, 0.4428, 0.7564]], "relaxed_in": "r²SCAN", "starting_structure": "a guess, made by putting other elements into a known structure and scaling its cell"}, "values": {"filled_shells": {"P 3p": {"electrons_per_atom": 3.4, "centre_eV": -4.42, "lower_mark_eV": -8.3, "upper_mark_eV": -1.7}, "Ni 3d": {"electrons_per_atom": 8.7, "centre_eV": -2.89, "lower_mark_eV": -4.7, "upper_mark_eV": -1.5}, "Se 4p": {"electrons_per_atom": 4.3, "centre_eV": -4.54, "lower_mark_eV": -8.0, "upper_mark_eV": -1.6}}, "states_at_the_fermi_level_per_eV_per_atom": 0.6, "mean_states_per_eV_per_atom_in_ranges_from_the_fermi_level": {"−1.5 to 0 eV": 0.31, "−0.3 to 0 eV": 0.53, "0 to 0.3 eV": 0.52, "0 to 1.5 eV": 0.5}, "shares_at_the_fermi_level_percent": {"Ni 3d": 47, "P 3p": 21, "Se 4p": 21, "the rest": 12}, "states_at_the_fermi_level_per_eV_per_atom_of_its_element": {"P 3p": 0.37, "Ni 3d": 0.85, "Se 4p": 0.37}}, "ground_state": {"method": "r²SCAN", "program": "our DFT code", "energy_above_hull_meV_per_atom": 54, "magnetic_order": "none"}, "notes_on_the_results": {"notes": ["Within 1.5 eV of the Fermi level the density of states, per eV and atom and averaged over about 0.1 eV, is highest (0.61) at −0.05 eV. Within 1.5 eV of the Fermi level it is lowest (0.12) at −1.00 eV.", "The remaining notes are on the crystal's structure and ground state.", "Another structure of this formula, one built by analogy with a form of PdPSe, in space group Pbcn, lies 26 meV per atom below the crystal."]}, "run_times": {"this_property": ["Our DFT code, r²SCAN single point with density of states (6 atoms, 560 k-points, 3,024-point k-mesh for the density of states): 56 s on 16 vCPUs (Intel Xeon)."]}}